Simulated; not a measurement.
{"material": "Fm-3m Ni(100) on C2/c SrSiO₃(100)", "family": "metals on semiconductors and insulators", "design": {"substrate": "SrSiO3", "film": "Ni", "fit": 1}, "method": "One abrupt interface between two stoichiometric slabs in vacuum, at 0 K, with the film strained to the substrate. Indices are on the axes of each space group's standard setting. Each crystal was relaxed beforehand in r²SCAN+rVV10 in VASP. The learned potential PET-MAD ranked its faces and endings, and with D3 chose the arrangement, and but for magnetic metals and some other magnets set the film's thinning and inner displacements and each slab's far face, which DFT holds as they are. r²SCAN+rVV10 in our DFT code (PAW, 480 eV, dipole correction) relaxed up to 6 Å on each side of the interface, and the same atoms of each slab alone, for up to three pairs of endings. The values are those of the pair with the highest work of separation less the cost of its two cuts, which is the potential's less what the bare slabs gain in DFT. Band edges are those of the unstrained bulk crystals in HSE06, plus any spin–orbit shift from r²SCAN in VASP, lined up by the atoms' potentials in each slab's middle, and followed to the interface along any field there.", "check_against_measurements": {"summary": "The barriers were compared with published measurements on 249 pairs, whatever face was measured and with a pair's two barriers related by its measured gap, and were 0.45 eV off for electrons and 0.53 for holes (root mean square), with the largest misses on wide gaps. Their differences between two substrates under one metal beat predicting none, though for electrons only narrowly without the gaps of over 5 eV, but those between two metals on one substrate didn't: they were 0.44 eV off against 0.38, though 70% of those measured at 0.2 eV or more had the right sign. The works were compared with those of 62 pairs, mostly from liquid drops on ceramics or glass and then raised by 28% (the median by which the solid metals' calculated surface energies exceed their liquids' measured surface tensions), and were 0.76 J/m² too high on average, most of all on nitrides, SiC and diamond, and their differences were worse than predicting none (1.04 against 0.54 J/m²). The dipole is unchecked. Where two metals' barriers were calculated to differ by 0.65 eV or more, the measured difference was typically a third of that, so a ranking of metals is the calculation's, and may not hold in real contacts. The 25 electron barriers that were calculated at 0.6 eV or less, with 1.5 eV or more for holes, were 0.5 eV too low on average. About a fifth of the library was added after this comparison: most of its magnets, ordered alloys and semimetals, every crystal of over 24 atoms, and those with Pr, Nd or a noble gas. Eleven electron barriers with those metals, seven of them Cr's, were then 0.77 eV off, or 0.43 without Cr on BN, which was 2.2 eV too low. Three more were stopped unfinished.", "properties": {"electron barrier": {"bar": "missed, with an error in a change of substrate of 0.63 eV, against a bar of 0.40 and 1.31 for predicting no change", "least_change_taken_as_resolved": "0.65 eV"}, "hole barrier": {"bar": "missed, with an error in a change of substrate of 0.80 eV, against a bar of 0.40 and 1.71 for predicting no change", "least_change_taken_as_resolved": "0.8 eV"}}, "failed": {"a barrier's change between two metals on one substrate": "an error of 0.44 eV, against a bar of 0.40 and 0.38 for predicting no change", "work of separation": "an error in a change of 1.04 J/m², against a bar of 0.45 and 0.54 for predicting no change"}}, "known_limit": "Against measurements of liquid metals on crystals with a gap, this method's works of separation did worse than predicting no change. They are those of ideal, clean faces, and can be many times the measured ones, above all on diamond, SiC and nitrides.", "warnings": ["Only those faces of SrSiO₃ that have small cells were tried, so it may have one of lower energy.", "Nothing tests how far the two crystals would react in time, or whether this interface could be grown. Other faces, endings or oxygen contents can give very different values."], "caution": "Some of these results are doubtful; see the notes after them.", "substrate": {"formula": "SrSiO3", "space_group": "C2/c", "lattice_lengths_A": [12.29, 7.119, 10.878], "face": "(100)", "cells_in_the_ending": 1, "outer_planes_before_relaxing": "Sr, O₂ at 0.3 Å, Si₂O₄ at 1.5 Å, Sr₂ at 1.9 Å (the cut goes through a plane of Sr₂, and leaves it partly filled, with Sr)", "on_the_relaxed_bare_face": "each element's outermost atom lies at a depth of 0.0 Å for Sr, 0.2 Å for O and 1.2 Å for Si", "hse06_gap_eV": 6.46, "r2scan_rvv10_gap_without_spin_orbit_coupling_eV": 5.24, "spin_orbit_coupling_included": true, "bare_ionisation_energy_eV": 6.62, "bare_electron_affinity_eV": 0.16}, "film": {"formula": "Ni", "space_group": "Fm-3m", "lattice_lengths_A": [3.469, 3.469, 3.469], "face": "(100)", "cells_in_the_ending": 1, "outer_planes_before_relaxing": "Ni, Ni at 1.7 Å", "note": "The lattice lengths are the unstrained crystal's, and the bare levels the strained film's.", "bare_work_function_eV": 4.93}, "fit": "12 cells of Ni(100) on 1 of SrSiO₃(100), with [010] along [010], in 77.4 Å² and 204 atoms; the film is strained by +4.5% and +2.6% in the plane and −3.9% along its normal", "values": {"electron_barrier_eV": 2.19, "hole_barrier_eV": 4.26, "work_of_separation_J_per_m2": 0.95, "shortest_distance_across_A": 2.0, "interface_dipole_eV": 2.57}, "standard_errors": {}, "definitions": {"electron_barrier_eV": "The substrate's conduction edge less the Fermi level.", "hole_barrier_eV": "The Fermi level less the substrate's valence edge.", "work_of_separation_J_per_m2": "The energy to part the interface into two relaxed slabs, with the film still strained.", "shortest_distance_across_A": "The shortest distance between an atom of the substrate and one of the film.", "interface_dipole_eV": "How far joining raises the film's levels against the substrate's, from where a common vacuum level puts them."}, "search": ["the learned potential PET-MAD, with D3's dispersion, relaxed 32 placings, and has a work of separation of 0.90 J/m² for this one", "SrSiO₃ ends, before relaxing and in one cell of its face, in Sr, O₂ at 0.3 Å, Si₂O₄ at 1.5 Å, Sr₂ at 1.9 Å (the cut goes through a plane of Sr₂, and leaves it partly filled, with Sr)", "in the search, ferromagnetic Ni kept its bulk's structure throughout"], "other_endings": [], "bonding": "shortest distance across 2.00 Å (Ni–O, the film's atom first); contacts within 1.17 times their covalent radii and 0.7 Å of both atoms' shortest: Ni–O 5.2 per nm² at 2.00–2.06 Å, Ni–Sr 6.5 per nm² at 2.74–3.56 Å", "structure": {"cell_A": [[7.119, 0.0, 0.0], [0.0, 10.878, 0.0], [0.0, 0.0, 48.0]], "symbols": "Sr O O O O Si Si O O Sr Sr O O Si Si O O O O Sr Sr O O Si Si O O O O Sr Sr O O O O Si Si O O Sr Sr O O Si Si O O O O Sr Sr O O Si Si O O O O Sr Sr O O O O Si Si O O Sr Sr O O Si Si O O O O Sr Sr O O Si Si O O O O Sr Sr O O O O Si Si O O Sr Sr O O Si Si O O O O Sr Sr O O Si Si O O O O Sr Ni Ni Ni Ni Ni Ni Ni Ni Ni Ni Ni Ni Ni Ni Ni Ni Ni Ni Ni Ni Ni Ni Ni Ni Ni Ni Ni Ni Ni Ni Ni Ni Ni Ni Ni Ni Ni Ni Ni Ni Ni Ni Ni Ni Ni Ni Ni Ni Ni Ni Ni Ni Ni Ni Ni Ni Ni Ni Ni Ni Ni Ni Ni Ni Ni Ni Ni Ni Ni Ni Ni Ni Ni Ni Ni Ni Ni Ni Ni Ni Ni Ni Ni Ni", "substrate_atoms": 120, "positions_from_the_learned_potential_A": [[5.67, 2.99, 6.92], [6.21, 7.16, 7.09], [0.71, 1.95, 7.13], [6.59, 4.63, 8.18], [0.66, 10.13, 8.21], [6.88, 6.24, 8.16], [0.36, 0.79, 8.19], [5.78, 0.9, 8.28], [1.41, 6.3, 8.35], [5.41, 8.99, 8.56], [1.81, 3.71, 8.81], [4.06, 2.7, 8.84], [3.29, 8.09, 9.24], [4.76, 1.4, 9.51], [2.42, 6.82, 9.58], [0.95, 1.41, 9.64], [6.26, 6.76, 9.64], [3.09, 5.46, 10.12], [4.01, 0.14, 10.07], [1.89, 9.87, 10.48], [5.31, 4.57, 10.63], [1.4, 7.3, 10.83], [5.73, 1.96, 10.74], [0.26, 1.99, 11.04], [6.87, 7.41, 11.04], [0.65, 3.54, 11.08], [6.49, 8.96, 11.03], [0.56, 0.95, 12.19], [6.49, 6.38, 12.18], [1.78, 5.24, 12.45], [5.34, 10.68, 12.45], [2.88, 9.55, 12.76], [4.24, 4.11, 12.76], [2.9, 6.93, 13.86], [4.22, 1.49, 13.86], [3.26, 8.49, 13.89], [3.86, 3.05, 13.89], [2.21, 3.15, 14.09], [4.91, 8.59, 14.09], [1.72, 0.53, 14.32], [5.4, 5.97, 14.32], [0.46, 4.96, 14.77], [6.66, 10.4, 14.77], [1.19, 3.65, 15.31], [5.93, 9.09, 15.31], [4.5, 3.65, 15.31], [2.62, 9.09, 15.31], [6.66, 7.78, 15.85], [0.46, 2.35, 15.85], [5.4, 1.33, 16.3], [1.72, 6.77, 16.3], [4.91, 9.59, 16.54], [2.21, 4.15, 16.54], [3.86, 4.25, 16.74], [3.26, 9.69, 16.74], [4.22, 5.81, 16.76], [2.9, 0.37, 16.76], [4.24, 3.19, 17.86], [2.88, 8.63, 17.86], [5.34, 7.5, 18.17], [1.78, 2.06, 18.17], [6.44, 0.93, 18.48], [0.68, 6.36, 18.48], [6.46, 9.19, 19.58], [0.66, 3.75, 19.58], [6.82, 10.74, 19.61], [0.3, 5.3, 19.61], [5.77, 5.4, 19.8], [1.35, 10.84, 19.8], [5.28, 2.79, 20.04], [1.84, 8.22, 20.04], [4.02, 7.21, 20.49], [3.1, 1.77, 20.49], [4.75, 5.9, 21.03], [2.37, 0.47, 21.03], [0.94, 5.9, 21.03], [6.18, 0.47, 21.03], [3.1, 10.04, 21.57], [4.02, 4.6, 21.57], [1.84, 3.59, 22.02], [5.28, 9.02, 22.02], [1.35, 0.97, 22.26], [5.77, 6.41, 22.26], [0.3, 6.51, 22.45], [6.82, 1.07, 22.45], [0.66, 8.06, 22.48], [6.46, 2.62, 22.48], [0.68, 5.45, 23.58], [6.44, 0.01, 23.58], [1.78, 9.75, 23.89], [5.34, 4.31, 23.89], [2.82, 3.15, 24.36], [4.32, 8.63, 24.3], [3.05, 0.46, 25.21], [4.3, 6.09, 25.48], [3.28, 2.02, 25.4], [3.89, 7.64, 25.46], [2.22, 7.65, 25.53], [4.93, 2.27, 25.56], [1.72, 4.96, 25.66], [5.44, 10.53, 25.71], [0.48, 9.53, 26.11], [6.69, 4.01, 26.35], [1.1, 8.18, 26.62], [5.96, 2.66, 26.82], [4.37, 8.39, 26.93], [2.66, 2.33, 26.92], [6.74, 1.33, 27.17], [0.23, 6.9, 27.01], [5.3, 5.73, 27.74], [1.54, 0.33, 28.08], [4.95, 3.11, 28.06], [2.0, 8.59, 27.98], [3.62, 8.64, 28.4], [3.32, 3.15, 28.21], [3.85, 10.06, 29.07], [2.92, 4.68, 27.93], [3.91, 7.27, 29.21], [2.81, 2.35, 29.51], [1.57, 6.28, 28.91], [0.15, 10.39, 41.08], [0.15, 1.32, 39.41], [0.15, 10.39, 37.75], [0.15, 1.32, 36.08], [0.15, 10.39, 34.42], [0.15, 1.32, 32.75], [0.15, 10.39, 31.08], [1.93, 1.32, 41.08], [1.93, 3.13, 39.41], [1.93, 1.32, 37.75], [1.93, 3.13, 36.08], [1.93, 1.32, 34.42], [1.93, 3.13, 32.75], [1.93, 1.32, 31.08], [3.71, 10.39, 41.08], [3.71, 1.32, 39.41], [3.71, 10.39, 37.75], [3.71, 1.32, 36.08], [3.71, 10.39, 34.42], [3.71, 1.32, 32.75], [3.71, 10.39, 31.08], [5.49, 1.32, 41.08], [5.49, 3.13, 39.41], [5.49, 1.32, 37.75], [5.49, 3.13, 36.08], [5.49, 1.32, 34.42], [5.49, 3.13, 32.75], [5.49, 1.32, 31.08], [0.15, 3.13, 41.08], [0.15, 4.95, 39.41], [0.15, 3.13, 37.75], [0.15, 4.95, 36.08], [0.15, 3.13, 34.42], [0.15, 4.95, 32.75], [0.15, 3.13, 31.08], [1.93, 4.95, 41.08], [1.93, 6.76, 39.41], [1.93, 4.95, 37.75], [1.93, 6.76, 36.08], [1.93, 4.95, 34.42], [1.93, 6.76, 32.75], [1.93, 4.95, 31.08], [3.71, 3.13, 41.08], [3.71, 4.95, 39.41], [3.71, 3.13, 37.75], [3.71, 4.95, 36.08], [3.71, 3.13, 34.42], [3.71, 4.95, 32.75], [3.71, 3.13, 31.08], [5.49, 4.95, 41.08], [5.49, 6.76, 39.41], [5.49, 4.95, 37.75], [5.49, 6.76, 36.08], [5.49, 4.95, 34.42], [5.49, 6.76, 32.75], [5.49, 4.95, 31.08], [0.15, 6.76, 41.08], [0.15, 8.57, 39.41], [0.15, 6.76, 37.75], [0.15, 8.57, 36.08], [0.15, 6.76, 34.42], [0.15, 8.57, 32.75], [0.15, 6.76, 31.08], [1.93, 8.57, 41.08], [1.93, 10.39, 39.41], [1.93, 8.57, 37.75], [1.93, 10.39, 36.08], [1.93, 8.57, 34.42], [1.93, 10.39, 32.75], [1.93, 8.57, 31.08], [3.71, 6.76, 41.08], [3.71, 8.57, 39.41], [3.71, 6.76, 37.75], [3.71, 8.57, 36.08], [3.71, 6.76, 34.42], [3.71, 8.57, 32.75], [3.71, 6.76, 31.08], [5.49, 8.57, 41.08], [5.49, 10.39, 39.41], [5.49, 8.57, 37.75], [5.49, 10.39, 36.08], [5.49, 8.57, 34.42], [5.49, 10.39, 32.75], [5.49, 8.57, 31.08]], "relaxed_positions_A": [[5.67, 2.99, 6.92], [6.21, 7.16, 7.09], [0.71, 1.95, 7.13], [6.59, 4.63, 8.18], [0.66, 10.13, 8.21], [6.88, 6.24, 8.16], [0.36, 0.79, 8.19], [5.78, 0.9, 8.28], [1.41, 6.3, 8.35], [5.41, 8.99, 8.56], [1.81, 3.71, 8.81], [4.06, 2.7, 8.84], [3.29, 8.09, 9.24], [4.76, 1.4, 9.51], [2.42, 6.82, 9.58], [0.95, 1.41, 9.64], [6.26, 6.76, 9.64], [3.09, 5.46, 10.12], [4.01, 0.14, 10.07], [1.89, 9.87, 10.48], [5.31, 4.57, 10.63], [1.4, 7.3, 10.83], [5.73, 1.96, 10.74], [0.26, 1.99, 11.04], [6.87, 7.41, 11.04], [0.65, 3.54, 11.08], [6.49, 8.96, 11.03], [0.56, 0.95, 12.19], [6.49, 6.38, 12.18], [1.78, 5.24, 12.45], [5.34, 10.68, 12.45], [2.88, 9.55, 12.76], [4.24, 4.11, 12.76], [2.9, 6.93, 13.86], [4.22, 1.49, 13.86], [3.26, 8.49, 13.89], [3.86, 3.05, 13.89], [2.21, 3.15, 14.09], [4.91, 8.59, 14.09], [1.72, 0.53, 14.32], [5.4, 5.97, 14.32], [0.46, 4.96, 14.77], [6.66, 10.4, 14.77], [1.19, 3.65, 15.31], [5.93, 9.09, 15.31], [4.5, 3.65, 15.31], [2.62, 9.09, 15.31], [6.66, 7.78, 15.85], [0.46, 2.35, 15.85], [5.4, 1.33, 16.3], [1.72, 6.77, 16.3], [4.91, 9.59, 16.54], [2.21, 4.15, 16.54], [3.86, 4.25, 16.74], [3.26, 9.69, 16.74], [4.22, 5.81, 16.76], [2.9, 0.37, 16.76], [4.24, 3.19, 17.86], [2.88, 8.63, 17.86], [5.34, 7.5, 18.17], [1.78, 2.06, 18.17], [6.44, 0.93, 18.48], [0.68, 6.36, 18.48], [6.46, 9.19, 19.58], [0.66, 3.75, 19.58], [6.82, 10.74, 19.61], [0.3, 5.3, 19.61], [5.77, 5.4, 19.8], [1.35, 10.84, 19.8], [5.28, 2.79, 20.04], [1.84, 8.22, 20.04], [4.02, 7.21, 20.49], [3.1, 1.77, 20.49], [4.75, 5.9, 21.03], [2.37, 0.47, 21.03], [0.94, 5.9, 21.03], [6.18, 0.47, 21.03], [3.1, 10.04, 21.57], [4.02, 4.6, 21.57], [1.84, 3.59, 22.02], [5.28, 9.02, 22.02], [1.35, 0.97, 22.26], [5.77, 6.41, 22.26], [0.3, 6.51, 22.45], [6.82, 1.07, 22.45], [0.66, 8.06, 22.48], [6.46, 2.62, 22.48], [0.68, 5.45, 23.58], [6.44, 0.01, 23.58], [1.78, 9.75, 23.89], [5.34, 4.31, 23.89], [2.82, 3.14, 24.29], [4.29, 8.61, 24.23], [3.04, 0.46, 25.17], [4.29, 6.06, 25.41], [3.27, 2.02, 25.35], [3.88, 7.61, 25.39], [2.21, 7.63, 25.48], [4.92, 2.25, 25.51], [1.71, 4.95, 25.68], [5.42, 10.51, 25.73], [0.44, 9.47, 26.08], [6.67, 4.0, 26.3], [1.09, 8.13, 26.6], [5.95, 2.65, 26.78], [4.38, 8.34, 26.84], [2.64, 2.37, 26.85], [6.74, 1.32, 27.11], [0.27, 6.83, 27.03], [5.28, 5.71, 27.72], [1.55, 0.32, 28.02], [4.93, 3.11, 28.0], [2.0, 8.57, 27.93], [3.64, 8.63, 28.31], [3.29, 3.16, 28.16], [3.89, 10.1, 28.86], [2.9, 4.7, 27.91], [3.93, 7.3, 29.16], [2.77, 2.35, 29.44], [1.59, 6.28, 29.02], [0.16, 10.39, 41.09], [0.16, 1.33, 39.42], [0.16, 10.39, 37.75], [0.16, 1.33, 36.09], [0.16, 10.41, 34.41], [0.17, 1.35, 32.73], [0.19, 10.42, 31.16], [1.94, 1.33, 41.09], [1.94, 3.14, 39.42], [1.94, 1.33, 37.75], [1.94, 3.14, 36.09], [1.95, 1.31, 34.42], [1.95, 3.08, 32.78], [1.89, 1.35, 31.0], [3.72, 10.39, 41.09], [3.72, 1.33, 39.42], [3.72, 10.39, 37.75], [3.72, 1.33, 36.09], [3.72, 10.4, 34.41], [3.73, 1.3, 32.67], [3.73, 10.37, 30.87], [5.5, 1.33, 41.09], [5.5, 3.14, 39.42], [5.5, 1.33, 37.75], [5.5, 3.14, 36.09], [5.49, 1.32, 34.42], [5.46, 3.12, 32.74], [5.58, 1.34, 31.12], [0.16, 3.14, 41.09], [0.16, 4.95, 39.42], [0.16, 3.14, 37.75], [0.16, 4.95, 36.09], [0.16, 3.12, 34.44], [0.12, 4.92, 32.84], [0.14, 3.2, 31.18], [1.94, 4.95, 41.09], [1.94, 6.77, 39.42], [1.94, 4.95, 37.75], [1.94, 6.77, 36.09], [1.94, 4.95, 34.43], [1.99, 6.8, 32.78], [1.91, 4.93, 31.38], [3.72, 3.14, 41.09], [3.72, 4.95, 39.42], [3.72, 3.14, 37.75], [3.72, 4.95, 36.09], [3.72, 3.12, 34.42], [3.75, 4.96, 32.78], [3.72, 3.21, 31.05], [5.5, 4.95, 41.09], [5.5, 6.77, 39.42], [5.5, 4.95, 37.75], [5.5, 6.77, 36.09], [5.48, 4.94, 34.45], [5.44, 6.78, 32.81], [5.53, 4.97, 31.19], [0.16, 6.77, 41.09], [0.16, 8.58, 39.42], [0.16, 6.77, 37.75], [0.16, 8.58, 36.09], [0.16, 6.77, 34.43], [0.13, 8.61, 32.8], [0.12, 6.75, 31.34], [1.94, 8.58, 41.09], [1.94, 10.39, 39.42], [1.94, 8.58, 37.75], [1.94, 10.39, 36.09], [1.95, 8.61, 34.42], [1.99, 10.45, 32.7], [1.85, 8.6, 31.22], [3.72, 6.77, 41.09], [3.72, 8.58, 39.42], [3.72, 6.77, 37.75], [3.72, 8.58, 36.09], [3.71, 6.79, 34.44], [3.73, 8.61, 32.69], [3.77, 6.74, 31.07], [5.5, 8.58, 41.09], [5.5, 10.39, 39.42], [5.5, 8.58, 37.75], [5.5, 10.39, 36.09], [5.48, 8.61, 34.43], [5.46, 10.4, 32.7], [5.62, 8.57, 31.13]], "largest_force_eV_per_A": 0.052}, "notes_on_the_results": {"warnings": ["SrSiO₃'s bare levels, and so the dipole, are those of its partly filled plane, and may be far from a real surface's. So may the line-up, where the crystals hardly bond."]}, "run_times": ["structure search with the learned potential PET-MAD and D3 (204 atoms): 504 s on 16 vCPUs (AMD EPYC).", "r²SCAN+rVV10 potentials and edges of a bulk crystal in our DFT code (30 atoms): 16 s on 16 vCPUs (AMD EPYC).", "HSE06 band edges of a bulk crystal in our DFT code (30 atoms): 9 s on 60 vCPUs (AMD EPYC).", "r²SCAN+rVV10 relaxation of a slab in our DFT code, 4 runs (84 to 204 atoms): 119 to 4,366 s each on 16 vCPUs (AMD EPYC, Intel Xeon).", "r²SCAN+rVV10 single point of a slab in our DFT code (204 atoms): 924 s on 60 vCPUs (AMD EPYC).", "r²SCAN+rVV10 single point of a slab in our DFT code, 2 runs (84 to 120 atoms): 149 to 510 s each on 16 vCPUs (Intel Xeon)."]}